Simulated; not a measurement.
{"material": "perovskite BaTiO₃ with 7 Zr for Ti in 8 formula units, with its cations in a quasi-random order, stress-free", "wanted": "its energy against competing phases", "series": ["perovskite ATiO₃ with 7 Zr for Ti in 8 formula units, with its cations in a quasi-random order, stress-free: A changes", "perovskite BaTiO₃ with n times 1 Zr for Ti, with its cations in a quasi-random order, stress-free: the share changes", "perovskite BaTiO₃ with 7 M for Ti in 8 formula units, with its cations in a quasi-random order, stress-free: M changes"], "method": "Plane-wave PAW DFT in VASP 6.6.1 (a patched build, r10 and r13), at 0 K and without spin, in a neutral periodic cell, Ba₈TiZr₇O₂₄. It has a cutoff of 600 eV, mostly the GW potentials, a correction for Pulay stress, and 8 k-points, moved a quarter of a step off Γ. Its cations' order is the one in that cell whose pair correlations are nearest to a random alloy's. The learned potential PET-MAD searched for distortions from 34 shaken starts, and PBEsol relaxed its lowest minimum. Each functional relaxed the atoms and the lattice itself, and went on downhill wherever a vibration at Γ was unstable, alone or with a strain, whose stiffness was taken from the learned potential. So only distortions with this cell's period were tried. Each other phase has its own search and relaxations, in a cell and on a k-mesh of its own. HSE06's energies are for the r²SCAN+rVV10 structures, as PBEsol's on a fine k-mesh plus the hybrid's change from it on a coarse one.", "definitions": "A formula unit is that of the undoped host, BaTiO₃, with its share of any added or missing atoms. Energies have no zero-point or thermal part, and no surfaces. A cell's framework is the bonds of the cations on Ti's sites, up to 1.3 times each one's mean length. The cell counts as its phase while it keeps most of the ideal framework's bonds, gains few others, and keeps roughly its shape, so it may be tilted, distorted, or rebuilt around a dopant. Coordinations are Hoppe's effective ones. Other compounds of these elements, which weren't tried, may lie lower.", "known_errors": ["These energies have no check against measurements for such oxides.", "In four cases, finer k-meshes moved these energies by up to 1.5 meV per formula unit (6% of that difference), and HSE06's by up to 4 meV (1% of that one).", "A doped cell is one arrangement, and not an average over them. So the arrangement, and the cell's shape, can decide the sign of a change, and of a trend with the share.", "The learned potential slightly favours polar forms. Of the first 135 cells that were searched again from another seed, two ended lower, by 1 and 4 meV per formula unit. "], "a_formula_unit_could_split_into": {"perovskite BaTiO₃": 0.125, "perovskite BaZrO₃": 0.875}, "its energy over the compounds into which it could split, in meV per formula unit": {"r²SCAN+rVV10": 27.8, "PBEsol": 29.0, "LDA": 30.4, "HSE06": 26.6, "methods_agree_on_the_sign": "yes"}, "each_phase_in_r²SCAN+rVV10": {"perovskite": {"space_group": "P1", "a_b_c_A": [4.17, 4.17, 4.17], "volume_per_formula_unit_A3": 72.52, "mean_bond_A_and_coordination": {"Ba": [2.947, 12.0], "Zr": [2.093, 6.0], "Ti": [2.004, 5.9]}, "framework's_bonds": {"ideal": 48, "lost": 0, "new": 0}, "largest_shift_from_an_ideal_site_A": 0.09, "HSE06_gap_eV": 4.32}, "perovskite BaTiO₃": {"space_group": "R3m", "a_b_c_A": [4.005, 4.005, 4.007], "volume_per_formula_unit_A3": 64.27, "mean_bond_A_and_coordination": {"Ba": [2.829, 11.9], "Ti": [1.952, 5.1]}, "framework's_bonds": {"ideal": 24, "lost": 0, "new": 0}, "largest_shift_from_an_ideal_site_A": 0.19, "HSE06_gap_eV": 3.87}, "perovskite BaZrO₃": {"space_group": "I4/mcm", "a_b_c_A": [4.192, 4.197, 4.192], "volume_per_formula_unit_A3": 73.77, "mean_bond_A_and_coordination": {"Ba": [2.96, 11.9], "Zr": [2.098, 6.0]}, "framework's_bonds": {"ideal": 24, "lost": 0, "new": 0}, "largest_shift_from_an_ideal_site_A": 0.1, "HSE06_gap_eV": 4.75}}, "run_times": ["a search with the learned potential PET-MAD, 3 runs (20 to 40 atoms): 70 to 192 s each on 16 vCPUs (AMD EPYC, Intel Xeon).", "PBEsol relaxation in VASP, 4 runs (40 atoms): 221 to 1,297 s each on 32 vCPUs (AMD EPYC).", "PBEsol forces on displaced atoms in VASP, 26 runs (40 atoms): 1,582 to 5,655 s each on 32 vCPUs (AMD EPYC, Intel Xeon).", "r²SCAN+rVV10 relaxation in VASP, 4 runs (40 atoms): 994 to 2,274 s each on 32 vCPUs (AMD EPYC).", "PBEsol permittivity and Born charges by perturbation theory in VASP, 2 runs (40 atoms): 2,459 to 3,078 s each on 32 vCPUs (AMD EPYC).", "r²SCAN+rVV10 forces on displaced atoms in VASP, 8 runs (40 atoms): 1,015 to 1,935 s each on 32 vCPUs (AMD EPYC, Intel Xeon).", "LDA relaxation in VASP (40 atoms): 451 s on 32 vCPUs (AMD EPYC).", "LDA forces on displaced atoms in VASP, 3 runs (40 atoms): 345 to 1,718 s each on 32 vCPUs (AMD EPYC, Intel Xeon).", "r²SCAN+rVV10 relaxation under constant forces in VASP, 7 runs (40 atoms): 802 to 2,557 s each on 32 vCPUs (AMD EPYC, Intel Xeon).", "r²SCAN+rVV10 levels on a fine mesh in VASP (40 atoms): 1,212 s on 32 vCPUs (AMD EPYC).", "PBEsol relaxation under constant forces in VASP, 3 runs (40 atoms): 1,036 to 1,259 s each on 32 vCPUs (Intel Xeon).", "PBEsol levels on a fine mesh in VASP, 2 runs (40 atoms): 704 to 706 s each on 32 vCPUs (AMD EPYC).", "LDA permittivity and Born charges by perturbation theory in VASP (40 atoms): 2,318 s on 32 vCPUs (AMD EPYC).", "LDA relaxation under constant forces in VASP, 2 runs (40 atoms): 519 to 1,311 s each on 32 vCPUs (AMD EPYC, Intel Xeon).", "LDA levels on a fine mesh in VASP (40 atoms): 804 s on 32 vCPUs (AMD EPYC).", "HSE06 single point in VASP, 3 runs (20 to 40 atoms): 317 to 1,042 s each on 32 vCPUs (AMD EPYC).", "dielectric-dependent hybrid single point in VASP (40 atoms): 946 s on 32 vCPUs (AMD EPYC).", "PBEsol relaxation in VASP, 8 runs (20 atoms): 161 to 1,376 s each on 16 vCPUs (AMD EPYC, Intel Xeon).", "PBEsol forces on displaced atoms in VASP, 3 runs (20 atoms): 767 to 1,087 s each on 16 vCPUs (AMD EPYC).", "r²SCAN+rVV10 relaxation in VASP, 3 runs (20 atoms): 628 to 1,271 s each on 16 vCPUs (AMD EPYC, Intel Xeon).", "PBEsol permittivity and Born charges by perturbation theory in VASP, 2 runs (20 atoms): 784 to 1,120 s each on 16 vCPUs (AMD EPYC, Intel Xeon).", "r²SCAN+rVV10 forces on displaced atoms in VASP, 4 runs (20 atoms): 716 to 1,099 s each on 16 vCPUs (AMD EPYC).", "LDA relaxation in VASP, 2 runs (20 atoms): 174 to 296 s each on 16 vCPUs (AMD EPYC, Intel Xeon).", "LDA forces on displaced atoms in VASP, 2 runs (20 atoms): 508 to 547 s each on 16 vCPUs (AMD EPYC).", "PBEsol levels on a fine mesh in VASP, 2 runs (20 atoms): 147 to 291 s each on 16 vCPUs (AMD EPYC, Intel Xeon)."]}